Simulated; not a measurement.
{"material": "Fm-3m Al(100) on F-43m TiPtGe(100)", "family": "metals on semiconductors and insulators", "design": {"substrate": "TiPtGe", "film": "Al", "fit": 1}, "method": "One abrupt interface between two stoichiometric slabs in vacuum, at 0 K, with the film strained to the substrate. Indices are on the axes of each space group's standard setting. Each crystal was relaxed beforehand in r²SCAN+rVV10 in VASP. The learned potential PET-MAD ranked its faces and endings, and with D3 chose the arrangement, and but for magnetic metals and some other magnets set the film's thinning and inner displacements and each slab's far face, which DFT holds as they are. r²SCAN+rVV10 in our DFT code (PAW, 480 eV, dipole correction) relaxed up to 6 Å on each side of the interface, and the same atoms of each slab alone, for up to three pairs of endings. The values are those of the pair with the highest work of separation less the cost of its two cuts, which is the potential's less what the bare slabs gain in DFT. Band edges are those of the unstrained bulk crystals in HSE06, plus any spin–orbit shift from r²SCAN in VASP, lined up by the atoms' potentials in each slab's middle, and followed to the interface along any field there.", "check_against_measurements": {"summary": "The barriers were compared with published measurements on 249 pairs, whatever face was measured and with a pair's two barriers related by its measured gap, and were 0.45 eV off for electrons and 0.53 for holes (root mean square), with the largest misses on wide gaps. Their differences between two substrates under one metal beat predicting none, though for electrons only narrowly without the gaps of over 5 eV, but those between two metals on one substrate didn't: they were 0.44 eV off against 0.38, though 70% of those measured at 0.2 eV or more had the right sign. The works were compared with those of 62 pairs, mostly from liquid drops on ceramics or glass and then raised by 28% (the median by which the solid metals' calculated surface energies exceed their liquids' measured surface tensions), and were 0.76 J/m² too high on average, most of all on nitrides, SiC and diamond, and their differences were worse than predicting none (1.04 against 0.54 J/m²). The dipole is unchecked. Where two metals' barriers were calculated to differ by 0.65 eV or more, the measured difference was typically a third of that, so a ranking of metals is the calculation's, and may not hold in real contacts. The 25 electron barriers that were calculated at 0.6 eV or less, with 1.5 eV or more for holes, were 0.5 eV too low on average. About a fifth of the library was added after this comparison: most of its magnets, ordered alloys and semimetals, every crystal of over 24 atoms, and those with Pr, Nd or a noble gas. Eleven electron barriers with those metals, seven of them Cr's, were then 0.77 eV off, or 0.43 without Cr on BN, which was 2.2 eV too low. Three more were stopped unfinished.", "properties": {"electron barrier": {"bar": "missed, with an error in a change of substrate of 0.63 eV, against a bar of 0.40 and 1.31 for predicting no change", "least_change_taken_as_resolved": "0.65 eV"}, "hole barrier": {"bar": "missed, with an error in a change of substrate of 0.80 eV, against a bar of 0.40 and 1.71 for predicting no change", "least_change_taken_as_resolved": "0.8 eV"}}, "failed": {"a barrier's change between two metals on one substrate": "an error of 0.44 eV, against a bar of 0.40 and 0.38 for predicting no change", "work of separation": "an error in a change of 1.04 J/m², against a bar of 0.45 and 0.54 for predicting no change"}}, "warnings": ["Nothing tests how far the two crystals would react in time, or whether this interface could be grown. Other faces, endings or oxygen contents can give very different values."], "caution": "Some of these results are doubtful; see the notes after them.", "substrate": {"formula": "TiPtGe", "space_group": "F-43m", "lattice_lengths_A": [5.937, 5.937, 5.937], "face": "(100)", "cells_in_the_ending": 2, "outer_planes_before_relaxing": "Pt, Ti₂Ge₂ at 1.5 Å, Pt₂ at 3.0 Å", "on_the_relaxed_bare_face": "each element's outermost atom lies at a depth of 0.0 Å for Pt, 1.0 Å for Ge and 1.1 Å for Ti", "hse06_gap_eV": 1.5, "r2scan_rvv10_gap_without_spin_orbit_coupling_eV": 1.1, "spin_orbit_coupling_included": true, "bare_ionisation_energy_eV": 4.92, "bare_electron_affinity_eV": 3.42}, "film": {"formula": "Al", "space_group": "Fm-3m", "lattice_lengths_A": [3.978, 3.978, 3.978], "face": "(100)", "cells_in_the_ending": 1, "outer_planes_before_relaxing": "Al, Al at 2.0 Å", "note": "The lattice lengths are the unstrained crystal's, and the bare levels the strained film's.", "bare_work_function_eV": 4.36}, "fit": "9 cells of Al(100) on 4 of TiPtGe(100), with [01-1] along [01-1], in 70.5 Å² and 150 atoms; the film is strained by −0.5% and −0.5% in the plane and +0.7% along its normal", "values": {"electron_barrier_eV": 0.92, "hole_barrier_eV": 0.59, "work_of_separation_J_per_m2": 2.74, "shortest_distance_across_A": 2.43, "interface_dipole_eV": 0.03}, "standard_errors": {}, "definitions": {"electron_barrier_eV": "The substrate's conduction edge less the Fermi level.", "hole_barrier_eV": "The Fermi level less the substrate's valence edge.", "work_of_separation_J_per_m2": "The energy to part the interface into two relaxed slabs, with the film still strained.", "shortest_distance_across_A": "The shortest distance between an atom of the substrate and one of the film.", "interface_dipole_eV": "How far joining raises the film's levels against the substrate's, from where a common vacuum level puts them."}, "search": ["the learned potential PET-MAD, with D3's dispersion, relaxed 32 placings, and has a work of separation of 2.87 J/m² for this one", "TiPtGe(100) is made neutral by a partly filled outer plane, and ends, before relaxing and in 2 cells of its face, in Pt, Ti₂Ge₂ at 1.5 Å, Pt₂ at 3.0 Å"], "other_endings": [], "bonding": "shortest distance across 2.43 Å (Al–Pt, the film's atom first); contacts within 1.17 times their covalent radii and 0.7 Å of both atoms' shortest: Al–Pt 11.3 per nm² at 2.43–2.82 Å, Al–Ge 2.8 per nm² at 2.77 Å, Al–Ti 14.2 per nm² at 2.78–3.22 Å", "structure": {"cell_A": [[0.0, 8.396, 0.0], [-8.396, 0.0, 0.0], [0.0, 0.0, 48.0]], "symbols": "Pt Ti Ge Ti Ge Pt Pt Ti Ge Ti Ge Pt Pt Ti Ge Ti Ge Pt Pt Ti Ge Ti Ge Pt Pt Ti Ge Ti Ge Pt Pt Ti Ge Ti Ge Pt Pt Ti Ge Ti Ge Pt Pt Ti Ge Ti Ge Pt Pt Ti Ge Ti Ge Pt Pt Ti Ge Ti Ge Pt Pt Ti Ge Ti Ge Pt Pt Ti Ge Ti Ge Pt Pt Ti Ge Ti Ge Pt Pt Ti Ge Ti Ge Pt Pt Ti Ge Ti Ge Pt Pt Ti Ge Ti Ge Pt Al Al Al Al Al Al Al Al Al Al Al Al Al Al Al Al Al Al Al Al Al Al Al Al Al Al Al Al Al Al Al Al Al Al Al Al Al Al Al Al Al Al Al Al Al Al Al Al Al Al Al Al Al Al", "substrate_atoms": 96, "positions_from_the_learned_potential_A": [[-0.01, 6.29, 6.72], [-2.3, 6.3, 7.82], [-0.0, 4.06, 7.72], [-1.91, 2.1, 7.82], [-4.2, 4.32, 7.73], [-2.1, 4.2, 9.29], [-6.3, 4.19, 9.29], [-0.0, 0.01, 10.73], [-2.1, 2.1, 10.76], [-8.4, 4.19, 10.73], [-2.1, 6.29, 10.76], [0.0, 6.3, 12.22], [0.0, 2.1, 12.22], [-2.1, 6.3, 13.71], [0.0, 4.2, 13.71], [-2.1, 2.1, 13.71], [0.0, 0.0, 13.71], [-2.1, 4.2, 15.19], [-6.3, 4.2, 15.19], [-0.0, 0.0, 16.67], [-2.1, 2.1, 16.67], [0.0, 4.2, 16.67], [-2.1, 6.3, 16.67], [-0.0, 6.3, 18.16], [-0.0, 2.1, 18.16], [-6.3, 2.1, 19.64], [0.0, 4.2, 19.64], [-2.1, 2.1, 19.64], [0.0, 0.0, 19.64], [-2.1, 4.2, 21.13], [-6.3, 4.2, 21.13], [-0.0, 0.0, 22.61], [-2.1, 2.1, 22.61], [0.0, 4.2, 22.61], [-2.1, 6.3, 22.61], [0.0, 6.3, 24.1], [0.0, 2.1, 24.1], [-6.3, 2.11, 25.54], [-0.02, 4.2, 25.56], [-6.29, 6.29, 25.54], [-0.03, 8.4, 25.57], [-2.1, 4.2, 27.06], [-6.29, 4.2, 26.98], [-8.31, 8.36, 28.68], [-1.89, 2.09, 28.58], [-0.08, 4.67, 28.56], [-6.13, 2.07, 28.36], [-8.05, 2.47, 29.89], [-4.2, 2.09, 6.72], [-6.49, 2.1, 7.82], [-4.2, 8.26, 7.72], [-6.11, 6.3, 7.82], [-0.0, 0.12, 7.73], [-6.3, 8.39, 9.29], [-2.1, 8.39, 9.29], [-4.2, 4.2, 10.73], [-6.3, 6.29, 10.76], [-4.2, 8.39, 10.73], [-6.3, 2.1, 10.76], [-4.2, 2.1, 12.22], [-4.2, 6.3, 12.22], [-6.3, 2.1, 13.71], [-4.2, 0.0, 13.71], [-6.3, 6.3, 13.71], [-4.2, 4.2, 13.71], [-6.3, 0.0, 15.19], [-2.1, 0.0, 15.19], [-4.2, 4.2, 16.67], [-6.3, 6.3, 16.67], [-4.2, 0.0, 16.67], [-6.3, 2.1, 16.67], [-4.2, 2.1, 18.16], [-4.2, 6.3, 18.16], [-2.1, 6.3, 19.64], [-4.2, 0.0, 19.64], [-6.3, 6.3, 19.64], [-4.2, 4.2, 19.64], [-6.3, 0.0, 21.13], [-2.1, 0.0, 21.13], [-4.2, 4.2, 22.61], [-6.3, 6.3, 22.61], [-4.2, 0.0, 22.61], [-6.3, 2.1, 22.61], [-4.2, 2.1, 24.1], [-4.2, 6.3, 24.1], [-2.1, 6.31, 25.61], [-4.17, 0.0, 25.57], [-2.1, 2.09, 25.6], [-4.18, 4.19, 25.56], [-6.29, 0.0, 26.97], [-2.1, 0.01, 27.12], [-4.12, 3.75, 28.57], [-6.45, 6.33, 28.36], [-4.28, 0.05, 28.69], [-2.31, 6.32, 28.58], [-4.54, 5.94, 29.92], [-2.08, 2.82, 41.28], [-3.48, 1.42, 39.24], [-2.08, 2.82, 37.22], [-3.52, 1.44, 35.22], [-2.14, 2.75, 33.21], [-3.49, 1.77, 30.75], [-2.08, 5.62, 41.28], [-3.48, 4.22, 39.24], [-2.08, 5.62, 37.22], [-3.49, 4.22, 35.16], [-2.03, 5.69, 33.2], [-3.42, 4.3, 31.35], [-2.08, 0.02, 41.28], [-3.48, 7.02, 39.24], [-2.08, 0.02, 37.22], [-3.51, 6.99, 35.24], [-2.08, 0.02, 33.43], [-3.24, 7.55, 31.26], [-7.68, 2.82, 41.28], [-0.69, 1.42, 39.24], [-7.68, 2.82, 37.22], [-0.66, 1.46, 35.24], [-7.69, 2.74, 33.13], [-0.91, 0.86, 31.26], [-7.68, 5.62, 41.28], [-0.69, 4.22, 39.24], [-7.68, 5.62, 37.22], [-0.68, 4.23, 35.17], [-7.64, 5.58, 33.09], [-0.75, 4.11, 31.35], [-7.68, 0.02, 41.28], [-0.69, 7.02, 39.24], [-7.68, 0.02, 37.22], [-0.65, 7.0, 35.22], [-7.67, 8.36, 33.23], [-0.69, 6.63, 30.73], [-4.88, 2.82, 41.28], [-6.28, 1.42, 39.24], [-4.88, 2.82, 37.22], [-6.28, 1.43, 35.2], [-4.94, 2.86, 33.1], [-6.15, 1.32, 31.05], [-4.88, 5.62, 41.28], [-6.28, 4.22, 39.24], [-4.88, 5.62, 37.22], [-6.28, 4.22, 35.14], [-4.88, 5.71, 33.1], [-6.3, 4.21, 30.95], [-4.88, 0.02, 41.28], [-6.28, 7.02, 39.24], [-4.88, 0.02, 37.22], [-6.28, 7.02, 35.2], [-4.89, 0.09, 33.22], [-6.44, 7.13, 31.05]], "relaxed_positions_A": [[-0.01, 6.29, 6.72], [-2.3, 6.3, 7.82], [-0.0, 4.06, 7.72], [-1.91, 2.1, 7.82], [-4.2, 4.32, 7.73], [-2.1, 4.2, 9.29], [-6.3, 4.19, 9.29], [-0.0, 0.01, 10.73], [-2.1, 2.1, 10.76], [-8.4, 4.19, 10.73], [-2.1, 6.29, 10.76], [0.0, 6.3, 12.22], [0.0, 2.1, 12.22], [-2.1, 6.3, 13.71], [0.0, 4.2, 13.71], [-2.1, 2.1, 13.71], [0.0, 0.0, 13.71], [-2.1, 4.2, 15.19], [-6.3, 4.2, 15.19], [0.0, 0.0, 16.67], [-2.1, 2.1, 16.67], [0.0, 4.2, 16.67], [-2.1, 6.3, 16.67], [0.0, 6.3, 18.16], [0.0, 2.1, 18.16], [-6.3, 2.1, 19.64], [0.0, 4.2, 19.64], [-2.1, 2.1, 19.64], [0.0, 0.0, 19.64], [-2.1, 4.2, 21.13], [-6.3, 4.2, 21.13], [0.0, 0.0, 22.61], [-2.1, 2.1, 22.61], [0.0, 4.2, 22.61], [-2.1, 6.3, 22.61], [0.0, 6.3, 24.1], [0.0, 2.1, 24.1], [-6.3, 2.1, 25.54], [-0.01, 4.2, 25.58], [-6.3, 6.3, 25.54], [-0.02, 8.4, 25.6], [-2.1, 4.2, 27.06], [-6.3, 4.2, 27.0], [-8.36, 8.31, 28.7], [-1.97, 2.1, 28.56], [-0.04, 4.59, 28.6], [-6.15, 2.07, 28.39], [-8.13, 2.38, 29.86], [-4.2, 2.09, 6.72], [-6.49, 2.1, 7.82], [-4.2, 8.26, 7.72], [-6.11, 6.3, 7.82], [-0.0, 0.12, 7.73], [-6.3, 8.39, 9.29], [-2.1, 8.39, 9.29], [-4.2, 4.2, 10.73], [-6.3, 6.29, 10.76], [-4.2, 8.39, 10.73], [-6.3, 2.1, 10.76], [-4.2, 2.1, 12.22], [-4.2, 6.3, 12.22], [-6.3, 2.1, 13.71], [-4.2, 0.0, 13.71], [-6.3, 6.3, 13.71], [-4.2, 4.2, 13.71], [-6.3, 0.0, 15.19], [-2.1, 0.0, 15.19], [-4.2, 4.2, 16.67], [-6.3, 6.3, 16.67], [-4.2, 0.0, 16.67], [-6.3, 2.1, 16.67], [-4.2, 2.1, 18.16], [-4.2, 6.3, 18.16], [-2.1, 6.3, 19.64], [-4.2, 0.0, 19.64], [-6.3, 6.3, 19.64], [-4.2, 4.2, 19.64], [-6.3, 0.0, 21.13], [-2.1, 0.0, 21.13], [-4.2, 4.2, 22.61], [-6.3, 6.3, 22.61], [-4.2, 0.0, 22.61], [-6.3, 2.1, 22.61], [-4.2, 2.1, 24.1], [-4.2, 6.3, 24.1], [-2.09, 6.31, 25.59], [-4.18, -0.0, 25.6], [-2.1, 2.09, 25.59], [-4.19, 4.19, 25.58], [-6.3, 0.0, 27.01], [-2.1, 0.0, 27.12], [-4.15, 3.81, 28.6], [-6.44, 6.32, 28.39], [-4.23, 0.1, 28.71], [-2.23, 6.3, 28.56], [-4.46, 6.03, 29.87], [-2.09, 2.81, 41.25], [-3.49, 1.42, 39.22], [-2.09, 2.82, 37.19], [-3.52, 1.44, 35.23], [-2.16, 2.73, 33.22], [-3.57, 1.82, 30.81], [-2.09, 5.61, 41.25], [-3.49, 4.21, 39.22], [-2.09, 5.61, 37.19], [-3.49, 4.21, 35.18], [-2.01, 5.69, 33.21], [-3.44, 4.35, 31.36], [-2.09, 0.01, 41.25], [-3.49, 7.01, 39.22], [-2.09, 0.02, 37.19], [-3.5, 7.0, 35.25], [-2.09, 0.02, 33.48], [-3.26, 7.56, 31.32], [-7.69, 2.81, 41.25], [-0.69, 1.42, 39.22], [-7.68, 2.82, 37.19], [-0.67, 1.43, 35.25], [-7.72, 2.73, 33.19], [-0.91, 0.83, 31.32], [-7.69, 5.61, 41.25], [-0.69, 4.21, 39.22], [-7.68, 5.61, 37.19], [-0.69, 4.22, 35.18], [-7.63, 5.55, 33.12], [-0.74, 4.05, 31.36], [-7.69, 0.01, 41.25], [-0.69, 7.01, 39.22], [-7.68, 0.02, 37.19], [-0.66, 6.99, 35.23], [-7.7, 8.33, 33.27], [-0.6, 6.58, 30.79], [-4.89, 2.81, 41.25], [-6.29, 1.42, 39.22], [-4.89, 2.82, 37.19], [-6.29, 1.42, 35.2], [-4.95, 2.87, 33.12], [-6.24, 1.33, 31.14], [-4.89, 5.61, 41.25], [-6.29, 4.21, 39.22], [-4.89, 5.61, 37.19], [-6.29, 4.22, 35.15], [-4.85, 5.7, 33.19], [-6.29, 4.21, 30.97], [-4.89, 0.01, 41.25], [-6.29, 7.01, 39.22], [-4.89, 0.02, 37.19], [-6.28, 7.01, 35.2], [-4.87, 0.1, 33.26], [-6.33, 7.11, 31.15]], "largest_force_eV_per_A": 0.034}, "notes_on_the_results": {"known_limit": "Against measurements of liquid metals on crystals with a gap, this method's works of separation did worse than predicting no change. They are those of ideal, clean faces, and can be many times the measured ones, above all on diamond, SiC and nitrides. Our DFT code often warns that a k-mesh, which is shifted off Γ, lacks the crystal's symmetry. For 107 bulk crystals with that warning, the HSE06 gaps were within 0.1 eV of VASP's. Its effect on the slabs is untested. ", "warnings": ["Alone, the slab of TiPtGe has states deep in its gap, as a face that isn't fully reconstructed does. Its bare levels, the dipole and the work may therefore be far from a real surface's, and so may the line-up where the crystals hardly bond."]}, "run_times": ["structure search with the learned potential PET-MAD and D3 (150 atoms): 258 s on 16 vCPUs (AMD EPYC).", "r²SCAN+rVV10 potentials and edges of a bulk crystal in our DFT code (3 atoms): 5 s on 16 vCPUs (AMD EPYC).", "HSE06 band edges of a bulk crystal in our DFT code (3 atoms): 8 s on 16 vCPUs (AMD EPYC).", "r²SCAN+rVV10 relaxation of a slab in our DFT code, 3 runs (54 to 150 atoms): 26 to 509 s each on 16 vCPUs (AMD EPYC, Intel Xeon).", "r²SCAN+rVV10 single point of a slab in our DFT code, 3 runs (54 to 150 atoms): 16 to 260 s each on 16 vCPUs (AMD EPYC)."]}